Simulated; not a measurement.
{"property": "segregation of a dopant, solute or vacancy to a planar fault", "host": "Si", "host_structure": "diamond-cubic", "fault": "extrinsic stacking fault on (1 1 1)", "guest": "Bi on a site of Si, at a charge of +1", "series": ["Guests on sites of Si at the extrinsic stacking fault on (1 1 1) in diamond-cubic Si"], "definition": "A segregation energy is that of the cell with the guest at a site, less that with it at the reference, 14.5 Å from the fault's middle. A negative one means that the fault binds the guest. The cell has a uniform background of opposite charge, and no free carriers. The record is for this charge alone, which needn't be the stable one.", "method": "r²SCAN in VASP 6.6.1, with plane waves and PAW, in a fixed periodic cell of 240 sites, in which the faults lie 31 Å apart and the guest 13.3 Å from its images. The learned potential PET-MAD, which knows no charge, relaxed 24 starts, with the guest or its neighbours pushed off each site. r²SCAN relaxed every atom, from each ideal site, shaken and without symmetry. It took the PAW files Si and Bi_d, and our own optimiser moved the atoms. Any Bader charges are critic2's, on VASP's grid, and any moments are within the PAW spheres. The plane waves had a cutoff of 350 eV, with Gaussian smearing of 0.01 eV, and energies are taken to zero width. The k-mesh was 2×2×1, shifted off Γ. Each final structure was run with and without spin, unless it had closed shells and a gap of over 0.4 eV, and the lower state kept. HSE06 and PBEsol repeated the main sites as single points on r²SCAN's structures, at 350 and 350 eV. The structures were scaled by 0.999 for PBEsol, which brings the pure host to that functional's own volume. HSE06 began from r²SCAN's spin, at the one k-point (¼, ¼, ¼) and with a coarser grid for the orbitals, and its energies add r²SCAN's change from those to its own mesh and grid. There is no spin–orbit coupling, and no vibration or temperature. Neighbours are listed out to 2.87 Å, or to 1.22 times the nearest one's distance if that is more. The clean fault's and the perfect crystal's values are from smaller cells, with their own meshes and cutoffs. VASP's warning BRMIX is harmless where it comes from starting a charged cell with neutral atoms' densities.", "known_errors": "No segregation energy has been checked against a measurement. Wider or longer cells moved ten guests' energies by 0.003 eV (3%) on average, and at most by 0.019. A search with about three times the starts, and harder shakes, changed one of 32 cases drawn at random by over 0.01 eV: an interstitial H, by 0.08. None of those guests had a lone pair. Any checks and tests that are quoted were made in another program, our DFT code, on like cells. On 33 cases in semiconductors, the two programs' segregation energies differed on average by 0.005 eV (2%) in r²SCAN and 0.004 (2%) in HSE06, and at most by 0.04 of 1.5 eV.", "segregation_energy_on_the_site_nearest_the_fault's_middle_eV": {"r2SCAN": 0.005, "HSE06": 0.007, "PBEsol": 0.009}, "agreement": "Every method is within 0.01 of zero.", "lowest_site_near_the_fault": {"height_ang": -1.96, "segregation_energy_eV": {"r2SCAN": -0.076, "HSE06": -0.065, "PBEsol": -0.068}}, "sites": [{"height_ang": -1.18, "segregation_energy_eV": {"r2SCAN": 0.005, "HSE06": 0.007, "PBEsol": 0.009}, "r2SCAN": {"without_the_guest": {"stacking": "cubic", "neighbours_ang": "4 Si at 2.355"}, "neighbours_ang": "1 Si at 2.614, 3 Si at 2.621", "move_off_the_site_ang": 0.01, "bader_charge_e": -0.3, "gap_on_a_mesh_that_misses_the_band_edges_eV": 0.89}}, {"height_ang": -1.96, "segregation_energy_eV": {"r2SCAN": -0.076, "HSE06": -0.065, "PBEsol": -0.068}, "r2SCAN": {"without_the_guest": {"stacking": "hexagonal", "neighbours_ang": "3 Si at 2.356, 1 Si at 2.374"}, "neighbours_ang": "3 Si at 2.622, 1 Si at 2.635", "move_off_the_site_ang": 0.01, "bader_charge_e": -0.3, "gap_on_a_mesh_that_misses_the_band_edges_eV": 0.94}}, {"height_ang": -4.34, "segregation_energy_eV": {"r2SCAN": -0.074}, "r2SCAN": {"without_the_guest": {"stacking": "hexagonal", "neighbours_ang": "3 Si at 2.357, 1 Si at 2.374"}, "neighbours_ang": "3 Si at 2.622, 1 Si at 2.635", "move_off_the_site_ang": 0.01, "bader_charge_e": -0.3, "gap_on_a_mesh_that_misses_the_band_edges_eV": 0.9}}, {"height_ang": -5.13, "segregation_energy_eV": {"r2SCAN": -0.004}, "r2SCAN": {"without_the_guest": {"stacking": "cubic", "neighbours_ang": "4 Si at 2.356"}, "neighbours_ang": "4 Si at 2.620", "move_off_the_site_ang": 0.01, "bader_charge_e": -0.2, "gap_on_a_mesh_that_misses_the_band_edges_eV": 0.83}}, {"height_ang": -13.76, "segregation_energy_eV": {"r2SCAN": -0.001}, "r2SCAN": {"without_the_guest": {"stacking": "cubic", "neighbours_ang": "4 Si at 2.355"}, "neighbours_ang": "4 Si at 2.619", "move_off_the_site_ang": 0.0, "bader_charge_e": -0.3, "gap_on_a_mesh_that_misses_the_band_edges_eV": 0.79}}, {"height_ang": 14.54, "role": "the reference", "stands_at_eV": 0.0, "r2SCAN": {"without_the_guest": {"stacking": "cubic", "neighbours_ang": "4 Si at 2.355"}, "neighbours_ang": "4 Si at 2.620", "move_off_the_site_ang": 0.0, "bader_charge_e": -0.3, "gap_on_a_mesh_that_misses_the_band_edges_eV": 0.79}}], "clean_fault_r2SCAN": {"energy_mJ_per_m2": 42.3, "expansion_along_the_normal_ang": 0.036, "volume_for_each_site_ang3": 20.15}, "perfect_crystal_r2SCAN": {"space_group": "Fd-3m (227)", "unstrained_cell_to_which_the_indices_refer": {"a_ang": 5.44, "b_ang": 5.44, "c_ang": 5.44, "alpha": 90.0, "beta": 90.0, "gamma": 90.0}, "bulk_modulus_at_fixed_shape_and_sites_GPa": 98, "unstrained_gap_on_its_own_denser_mesh_eV": 0.78}, "structures_r2SCAN": {"about": "The atoms are those nearest the guest, in Å from it, with z along the fault's normal.", "cell_ang": [[11.54, -6.663, 0.0], [0.0, 13.325, 0.0], [0.0, 0.0, 31.444]], "at_a_height_of_-1.18_ang": ["Bi 0.000 0.000 0.000", "Si 0.000 0.000 2.614", "Si -2.135 -1.233 -0.891", "Si 2.135 -1.233 -0.891", "Si 0.000 2.465 -0.891", "Si 1.960 3.378 -0.003", "Si 3.906 0.009 -0.003", "Si -1.946 -3.387 -0.003", "Si 1.945 -3.388 -0.003", "Si -3.906 0.008 -0.002", "Si -1.961 3.378 -0.002", "Si 1.965 1.134 3.182", "Si 0.000 -2.269 3.182", "Si -1.965 1.134 3.181", "Si -1.951 -1.126 -3.238", "Si 1.950 -1.126 -3.238", "Si 0.000 2.252 -3.238", "Si 0.000 0.000 -3.951"], "at_the_reference": ["Bi 0.000 0.000 0.000", "Si 2.136 1.232 -0.882", "Si 0.000 -2.466 -0.882", "Si -2.135 1.234 -0.881", "Si 0.001 0.000 2.622", "Si 1.946 3.386 0.005", "Si -1.960 -3.378 0.004", "Si 1.961 -3.377 0.005", "Si 3.906 -0.009 0.005", "Si -3.906 -0.009 0.004", "Si -1.945 3.387 0.005", "Si -1.963 -1.133 3.191", "Si 0.001 2.268 3.190", "Si 1.965 -1.133 3.190", "Si -1.946 1.123 -3.209", "Si 1.947 1.123 -3.210", "Si 0.000 -2.248 -3.210"]}, "run_times": ["r²SCAN relaxation of the perfect crystal, in VASP (2 atoms): 40 s on 16 vCPUs (AMD EPYC).", "r²SCAN relaxation of a fault, with single points of it and of the perfect crystal, in VASP (20 atoms): 206 s on 32 vCPUs (AMD EPYC).", "a search of a guest's sites and forms on the learned potential PET-MAD (240 atoms): 94 s on 16 vCPUs (Intel Xeon).", "r²SCAN runs of the wide cell without a guest, in VASP, 2 runs (240 atoms): 767 to 2,368 s each on 32 vCPUs (AMD EPYC).", "r²SCAN relaxation and single point of a guest at one site, in VASP, 6 runs (240 atoms): 1,901 to 2,998 s each on 32 vCPUs (AMD EPYC).", "HSE06 single points on r²SCAN's structures, in VASP, 3 runs (240 atoms): 1,312 to 2,650 s each on 32 vCPUs (AMD EPYC, Intel Xeon).", "PBEsol search for the perfect crystal's volume, in VASP (2 atoms): 10 s on 16 vCPUs (Intel Xeon).", "PBEsol single points on r²SCAN's structures, in VASP, 3 runs (240 atoms): 376 to 434 s each on 32 vCPUs (AMD EPYC, Intel Xeon)."]}